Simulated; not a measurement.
{"formula": "LuBiCl6", "space_group": "C2", "property": "band gap", "method": {"name": "HSE06, without phonons or spin–orbit coupling, but for the values that name the coupling", "program": "dft", "known_error": "In our tests on 56 compounds of Tl, Pb or Bi, HSE06 without spin–orbit coupling missed the measured gap by 0.5 eV on average, and was usually too wide."}, "notes": ["HSE06's band edges were sought on its k-mesh, at points where the ground state's bands lie at or near their edges, and where its own levels pointed to a narrower gap. So a place that symmetry doesn't fix is usually taken from those bands, and is only rough.", "The change that spin–orbit coupling makes to the gap is from HSE06 made self-consistent with it.", "In our tests on 16 gaps under 4 eV, HSE06 with the coupling was 0.2 eV narrower than measured on average, and it can be 1 eV narrower in an ionic crystal.", "Coordinates of k are in the reciprocal axes of the conventional cell."], "values": {"band_gap_eV": 5.01, "gap_type": "indirect", "valence_top_at": "near k = (0.23, 0.08, 0.25)", "conduction_bottom_at": "near k = (0.03, 0, 0.2)", "least_direct_gap_eV": 5.05, "least_direct_gap_at": "near k = (0.18, 0.02, 0.25)", "band_gap_with_spin_orbit_eV": 3.83, "least_direct_gap_with_spin_orbit_eV": 3.92}, "structure": {"cell": {"a": 6.815, "b": 11.796, "c": 6.314, "beta": 110.92}, "sites": [["Lu", "2a", 0, 0, 0], ["Bi", "2a", 0, 0.6678, 0], ["Cl", "4c", 0.2274, 0.8414, 0.2543], ["Cl", "4c", 0.2332, 0.0051, 0.7546], ["Cl", "4c", 0.2467, 0.1542, 0.2491]], "relaxed_in": "r²SCAN+rVV10", "starting_structure": "a guess, made by putting other elements into another crystal's structure, and relaxing or resizing it with learned potentials"}, "ground_state": {"method": "r²SCAN+rVV10", "program": "dft", "energy_above_hull_meV_per_atom": 13, "band_gap_eV": 4.41, "band_gap_with_spin_orbit_eV": 3.28, "magnetic_order": "none"}, "notes_on_the_results": {"notes": ["At their nearest, the two edges' k-points lie 0.23 Å⁻¹ apart."]}, "run_times": {"this_property": ["HSE06 single point with band energies, 2 runs (8 atoms): 15 s (20 k-points, bands at 5 k-points) and 19 s (3×3×3 k-mesh, bands at 8 k-points) on 16 vCPUs (Intel Xeon).", "HSE06+SOC single point with band energies (8 atoms, 20 k-points, bands at 5 k-points): 2.2 min on 16 vCPUs (Intel Xeon).", "Together these used 45 vCPU-minutes."]}}